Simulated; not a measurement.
{"property": "nucleation of a metal on a surface: a small cluster, flat against heaped", "metal": "In", "atoms": 5, "substrate": "Pt(111)", "series": ["In clusters on Pt(111), by the number of atoms", "Clusters of 5 atoms on Pt(111), by the metal", "Clusters of 5 In atoms, by the substrate"], "slab": "The slab was cut from the bulk crystal, and its lowest 32 atoms are held. Its cell has 64 atoms.", "method": "Plane-wave PAW DFT, with a dipole correction, a 3×3 k-mesh and 0.15 eV of Gaussian smearing, from which the energies are extrapolated to none. r²SCAN+rVV10 (cutoff 570 eV) chose the structures. RPBE (420 eV) and PBEsol (420 eV) relaxed those again wherever they give a value, with no wider search. Each of these has its own lattice constant. In the DFT code each final energy had a search for lower electronic states with collinear spins, which doesn't try every magnetic order. There is no spin–orbit, zero-point or thermal term, and no vibrations were calculated. The free atom is in each method's lowest state, which needn't be the real atom's.", "search": "The learned potentials PET-MAD-S v1.6.0 and PET-OMat-S v1.0.0 (with D3) relaxed 216 random, grown and altered starts, and any that split or came within 4.3 Å of its periodic image was dropped. r²SCAN+rVV10 at 450 eV on a 2×2 k-mesh shifted off Γ began to relax 18 of their low structures, and went on with 8, of which 4 had the full settings. A potential also chose some of the relaxations' steps, but every structure here ends on DFT's own forces (at most 0.06 eV/Å, or 0.08 in the other relaxed methods).", "definitions": "A cluster is heaped if an atom sits on top of others, or stands over 1.2 Å above one and clearly further from the slab, so an upright one counts. Any other is called flat, and can be tilted, puckered or even three-dimensional. Either may be a saddle. One under which a bond of the slab has parted counts apart, as reacted. Reactions, alloying and defects weren't searched for. But for their difference, the energies are of the lower of flat and heaped, and a positive binding is a gain.", "known_errors": "This method missed our own marks against measurements. In r²SCAN+rVV10, dimers' binding on metals had a median error of 47% (0.09 eV; always guessing the measured median gives 34%), too strong in 6 of 14, with the right sign in 10 of 11 changes over 0.1 eV. Lone atoms' binding, nearly all on metals, had a median error of 26% (0.53 eV; always guessing the measured median gives 15%), too strong in 21 of 26, with the right sign in 48 of 62 changes over 0.1 eV. Whether the flat cluster of six is the lower gave the observed wetting in 50 of 59 pairs, and wrongly said 'wets' in 9 and 'does not wet' in 0, while guessing that metals alone are wetted gets 50. No nitride, silica or passivated face was among these. A search of twice the effort from another seed, on 25 random pairs of this sort, ended over 0.1 eV lower for 8 of 129 structures and as much higher for 1 (by at most 1.2 eV, or 11% of that one's binding against free atoms). It found 6 forms that the first hadn't, and missed 3. With a denser mesh (and a metal one layer thicker) or a wider sheet, the binding per atom of 12 clusters of four against free atoms moved by at most 0.09 eV (2%). Heaped less flat moved by at most 0.11 eV (10% of its mean size), but for one case whose new search missed the lowest heap, by 2.0 eV.", "doubts": ["Some of these results are doubtful; see the notes after them."], "energies_eV": {"heaped less flat, for the whole cluster (positive if flat is lower)": {"r²SCAN+rVV10": 1.39, "RPBE": 1.07, "PBEsol": 1.18}, "binding per atom, against lone adatoms": {"r²SCAN+rVV10": -0.11, "RPBE": -0.17, "PBEsol": -0.12}, "binding of the last atom, against a lone adatom": {"r²SCAN+rVV10": -0.17, "RPBE": -0.27, "PBEsol": -0.18}, "binding per atom, against free atoms": {"r²SCAN+rVV10": 4.06, "RPBE": 3.09, "PBEsol": 3.93}, "binding against two clusters, of 3 and 2 atoms": {"r²SCAN+rVV10": -0.24, "RPBE": -0.39, "PBEsol": -0.25}}, "agreement_on_the_sign": {"heaped less flat, for the whole cluster (positive if flat is lower)": "all 3 methods agree", "binding per atom, against lone adatoms": "all 3 methods agree"}, "changes_of_form": ["Of the heaped structures that r²SCAN+rVV10 followed, 5 became flat and 1 came too near its periodic image. So the one that is given may be barely stable, or a saddle."], "structures_in_r²SCAN+rVV10": {"surface_cell_ang": [[11.1, 0.0], [5.55, 9.62]], "flat": {"shape": "planar", "raised_atoms": 0, "distances_between_neighbours_ang": [3.25, 3.36, 3.37, 3.42], "each_atom's_nearest_in_the_slab_ang": ["Pt 2.69, Pt 2.77, Pt 2.79", "Pt 2.66, Pt 2.80, Pt 2.82", "Pt 2.69, Pt 2.77, Pt 2.79", "Pt 2.70, Pt 2.71, Pt 2.82", "Pt 2.67, Pt 2.73, Pt 2.87"], "heights_over_the_clean_slab's_highest_atom_but_H_ang": [2.3, 2.3, 2.29, 2.28, 2.28], "largest_move_of_a_slab_atom_but_H_ang": 0.12, "bader_charge_e": 2.65, "atoms'_Hirshfeld_moments_muB": [0.0, 0.0, 0.0, 0.0, 0.0], "moment_of_the_cell_muB": 0.0, "work_function_eV": 4.64, "binding_within_the_cluster_lifted_off_and_frozen_eV": 5.14, "binding_of_that_frozen_cluster_to_the_slab_eV": 15.16, "distance_to_its_periodic_image_ang": 5.2, "atoms_from_its_middle_ang": ["In -0.32 2.56 0.01", "In -3.27 0.93 0.01", "In 2.59 0.86 0.00", "In 2.49 -2.56 -0.01", "In -1.49 -1.79 -0.01"], "nearest_slab_atoms_ang": ["Pt -4.50 1.63 -2.25", "Pt -1.70 -3.24 -2.24", "Pt 3.87 1.63 -2.24", "Pt -0.30 4.06 -2.23", "Pt 3.89 -3.21 -2.23", "Pt 1.06 -3.22 -2.22", "Pt -0.29 -0.79 -2.25", "Pt 2.49 -0.80 -2.21", "Pt -1.70 1.63 -2.22", "Pt 1.08 1.62 -2.22", "Pt -3.10 -0.81 -2.18"]}, "heaped": {"shape": "three-dimensional", "raised_atoms": 1, "distances_between_neighbours_ang": [3.1, 3.1, 3.11, 3.11, 3.33, 3.33, 3.53, 3.53], "each_atom's_nearest_in_the_slab_ang": ["Pt 2.61, Pt 2.80, Pt 2.80", "Pt 2.61, Pt 2.79, Pt 2.80", "Pt 2.61, Pt 2.80, Pt 2.80", "Pt 4.33", "Pt 2.61, Pt 2.79, Pt 2.80"], "heights_over_the_clean_slab's_highest_atom_but_H_ang": [2.27, 2.28, 2.27, 4.21, 2.27], "largest_move_of_a_slab_atom_but_H_ang": 0.13, "bader_charge_e": 2.29, "atoms'_Hirshfeld_moments_muB": [0.0, 0.0, 0.0, 0.0, 0.0], "moment_of_the_cell_muB": 0.0, "work_function_eV": 4.33, "binding_within_the_cluster_lifted_off_and_frozen_eV": 6.7, "binding_of_that_frozen_cluster_to_the_slab_eV": 12.2, "distance_to_its_periodic_image_ang": 6.5, "atoms_from_its_middle_ang": ["In 2.36 0.56 -0.39", "In -2.36 -0.56 -0.38", "In 0.69 -2.33 -0.39", "In 0.00 0.00 1.55", "In -0.69 2.32 -0.39"], "nearest_slab_atoms_ang": ["Pt 0.70 -3.67 -2.62", "Pt 3.52 1.23 -2.62", "Pt -3.52 -1.23 -2.62", "Pt -0.70 3.67 -2.62", "Pt -2.11 1.22 -2.53", "Pt 2.10 -1.21 -2.54", "Pt 0.70 1.22 -2.55", "Pt -0.71 -1.21 -2.55"]}}, "lone_adatom": {"binding_against_the_free_atom_eV": {"r²SCAN+rVV10": 4.17, "RPBE": 3.26, "PBEsol": 4.05}, "in_r²SCAN+rVV10": {"each_atom's_nearest_in_the_slab_ang": ["Pt 2.72, Pt 2.72, Pt 2.72"], "heights_over_the_clean_slab's_highest_atom_but_H_ang": [2.22], "largest_move_of_a_slab_atom_but_H_ang": 0.07, "bader_charge_e": 0.66, "atoms'_Hirshfeld_moments_muB": [0.0], "moment_of_the_cell_muB": 0.0, "work_function_eV": 5.28}}, "free_atom's_unpaired_electrons": {"r²SCAN+rVV10": 1.0, "RPBE": 1.0, "PBEsol": 1.0}, "clean_slab_in_r²SCAN+rVV10": {"work_function_eV": 5.83}, "other_runs": "Those of the lone adatom, the clean slab and the other references are in this pair's record of two atoms, and each smaller cluster's in its own.", "notes_on_the_results": {"doubts": ["With 5 In a learned potential gave a lower structure that came too near its periodic image, such as an endless chain, so a larger cell may hold a lower and longer shape.", "The program questioned the state or energy of the lone adatom in r²SCAN+rVV10 (unconfirmed_nonmagnetic_state), the flat cluster of 4 in r²SCAN+rVV10 (unconfirmed_nonmagnetic_state), the heaped cluster of 4 in r²SCAN+rVV10 (unconfirmed_nonmagnetic_state), the flat cluster in r²SCAN+rVV10 (unconfirmed_nonmagnetic_state), the heaped cluster in r²SCAN+rVV10 (unconfirmed_nonmagnetic_state) and the clean slab in r²SCAN+rVV10 (unconfirmed_nonmagnetic_state)."]}, "run_times": ["search for a cluster's structures on the learned potential PET-MAD-S v1.6.0 (69 atoms): 559 s on 8 vCPUs (AMD EPYC).", "search for a cluster's structures on the learned potential PET-OMat-S v1.0.0 (69 atoms): 229 s on 8 vCPUs (Intel Xeon).", "r²SCAN+rVV10 points of a first look at a cluster (first steps chosen on PET-MAD-S v1.6.0, corrected to them), in the DFT code, 16 runs (69 atoms): 17 to 40 s each on one H100.", "r²SCAN+rVV10 points of a first look at a cluster (first steps chosen on PET-OMat-S v1.0.0, corrected to them), in the DFT code, 2 runs (69 atoms): 17 to 20 s each on one H100.", "r²SCAN+rVV10 points that relax a cluster (first steps chosen on PET-MAD-S v1.6.0, corrected to them), in the DFT code, 4 runs (69 atoms): 19 to 43 s each on one H100.", "r²SCAN+rVV10 points that relax a cluster, with the search for lower states (first steps chosen on PET-OMat-S v1.0.0, corrected to them), in the DFT code (69 atoms): 101 s on one H100.", "r²SCAN+rVV10 points that relax a cluster, with the search for lower states (first steps chosen on PET-MAD-S v1.6.0, corrected to them), in the DFT code, 3 runs (69 atoms): 92 to 107 s each on one H100.", "RPBE points that relax a cluster, with the search for lower states (first steps chosen on PET-OMat-S v1.0.0, corrected to them), in the DFT code (69 atoms): 29 s on one H100.", "PBEsol points that relax a cluster, with the search for lower states (first steps chosen on PET-OMat-S v1.0.0, corrected to them), in the DFT code (69 atoms): 26 s on one H100.", "r²SCAN+rVV10 single points of a cluster lifted off its slab, with the search for lower states, in the DFT code, 2 runs (5 atoms): 13 to 15 s each on one H100.", "RPBE points that relax a cluster, with the search for lower states (first steps chosen on PET-MAD-S v1.6.0, corrected to them), in the DFT code (69 atoms): 36 s on one H100.", "PBEsol points that relax a cluster, with the search for lower states (first steps chosen on PET-MAD-S v1.6.0, corrected to them), in the DFT code (69 atoms): 29 s on one H100."]}